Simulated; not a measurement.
{"material": "Fm-3m Ir(100) on P4/nmm SnO(001)", "family": "metals on semiconductors and insulators", "design": {"substrate": "SnO", "film": "Ir", "fit": 1}, "method": "One abrupt interface between two stoichiometric slabs in vacuum, at 0 K, with the film strained to the substrate. Indices are on the axes of each space group's standard setting. Each crystal was relaxed beforehand in r²SCAN+rVV10 in VASP. The learned potential PET-MAD ranked its faces and endings, and with D3 chose the arrangement, and but for magnetic metals and some other magnets set the film's thinning and inner displacements and each slab's far face, which DFT holds as they are. r²SCAN+rVV10 in our DFT code (PAW, 480 eV, dipole correction) relaxed up to 6 Å on each side of the interface, and the same atoms of each slab alone, for up to three pairs of endings. The values are those of the pair with the highest work of separation less the cost of its two cuts, which is the potential's less what the bare slabs gain in DFT. Band edges are those of the unstrained bulk crystals in HSE06, plus any spin–orbit shift from r²SCAN in VASP, lined up by the atoms' potentials in each slab's middle, and followed to the interface along any field there.", "check_against_measurements": {"summary": "The barriers were compared with published measurements on 249 pairs, whatever face was measured and with a pair's two barriers related by its measured gap, and were 0.45 eV off for electrons and 0.53 for holes (root mean square), with the largest misses on wide gaps. Their differences between two substrates under one metal beat predicting none, though for electrons only narrowly without the gaps of over 5 eV, but those between two metals on one substrate didn't: they were 0.44 eV off against 0.38, though 70% of those measured at 0.2 eV or more had the right sign. The works were compared with those of 62 pairs, mostly from liquid drops on ceramics or glass and then raised by 28% (the median by which the solid metals' calculated surface energies exceed their liquids' measured surface tensions), and were 0.76 J/m² too high on average, most of all on nitrides, SiC and diamond, and their differences were worse than predicting none (1.04 against 0.54 J/m²). The dipole is unchecked. Where two metals' barriers were calculated to differ by 0.65 eV or more, the measured difference was typically a third of that, so a ranking of metals is the calculation's, and may not hold in real contacts. The 25 electron barriers that were calculated at 0.6 eV or less, with 1.5 eV or more for holes, were 0.5 eV too low on average. About a fifth of the library was added after this comparison: most of its magnets, ordered alloys and semimetals, every crystal of over 24 atoms, and those with Pr, Nd or a noble gas. Eleven electron barriers with those metals, seven of them Cr's, were then 0.77 eV off, or 0.43 without Cr on BN, which was 2.2 eV too low. Three more were stopped unfinished.", "properties": {"electron barrier": {"bar": "missed, with an error in a change of substrate of 0.63 eV, against a bar of 0.40 and 1.31 for predicting no change", "least_change_taken_as_resolved": "0.65 eV"}, "hole barrier": {"bar": "missed, with an error in a change of substrate of 0.80 eV, against a bar of 0.40 and 1.71 for predicting no change", "least_change_taken_as_resolved": "0.8 eV"}}, "failed": {"a barrier's change between two metals on one substrate": "an error of 0.44 eV, against a bar of 0.40 and 0.38 for predicting no change", "work of separation": "an error in a change of 1.04 J/m², against a bar of 0.45 and 0.54 for predicting no change"}}, "known_limit": "Against measurements of liquid metals on crystals with a gap, this method's works of separation did worse than predicting no change. They are those of ideal, clean faces, and can be many times the measured ones, above all on diamond, SiC and nitrides.", "warnings": ["Nothing tests how far the two crystals would react in time, or whether this interface could be grown. Other faces, endings or oxygen contents can give very different values."], "caution": "Some of these results are doubtful; see the notes after them.", "substrate": {"formula": "SnO", "space_group": "P4/nmm", "lattice_lengths_A": [3.797, 3.797, 4.771], "face": "(001)", "cells_in_the_ending": 1, "outer_planes_before_relaxing": "Sn, O₂ at 1.2 Å, Sn at 2.3 Å", "on_the_relaxed_bare_face": "each element's outermost atom lies at a depth of 0.0 Å for Sn and 1.2 Å for O", "hse06_gap_eV": 0.24, "r2scan_rvv10_gap_without_spin_orbit_coupling_eV": -0.01, "spin_orbit_coupling_included": true, "bare_ionisation_energy_eV": 4.37, "bare_electron_affinity_eV": 4.12}, "film": {"formula": "Ir", "space_group": "Fm-3m", "lattice_lengths_A": [3.833, 3.833, 3.833], "face": "(100)", "cells_in_the_ending": 1, "outer_planes_before_relaxing": "Ir, Ir at 1.9 Å", "note": "The lattice lengths are the unstrained crystal's, and the bare levels the strained film's.", "bare_work_function_eV": 5.72}, "fit": "2 cells of Ir(100) on 1 of SnO(001), with [010] along [100], in 14.4 Å² and 34 atoms; the film is strained by −0.9% and −0.9% in the plane and +0.8% along its normal", "values": {"electron_barrier_eV": 0.23, "hole_barrier_eV": 0.01, "work_of_separation_J_per_m2": 2.87, "shortest_distance_across_A": 2.83, "interface_dipole_eV": 1.37}, "standard_errors": {"electron_barrier_eV": 0.2, "hole_barrier_eV": 0.2, "interface_dipole_eV": 0.2}, "definitions": {"electron_barrier_eV": "The substrate's conduction edge less the Fermi level.", "hole_barrier_eV": "The Fermi level less the substrate's valence edge.", "work_of_separation_J_per_m2": "The energy to part the interface into two relaxed slabs, with the film still strained.", "shortest_distance_across_A": "The shortest distance between an atom of the substrate and one of the film.", "interface_dipole_eV": "How far joining raises the film's levels against the substrate's, from where a common vacuum level puts them.", "standard_errors": "Rough allowances for tied endings, a field in a slab, charge in r²SCAN's bands or a semimetal's gap on the k-mesh. They aren't statistical, and leave out the method's own error."}, "search": ["the learned potential PET-MAD, with D3's dispersion, relaxed 32 placings, and has a work of separation of 2.45 J/m² for this one", "SnO ends, before relaxing and in one cell of its face, in Sn, O₂ at 1.2 Å, Sn at 2.3 Å"], "other_endings": [], "bonding": "shortest distance across 2.83 Å (Ir–Sn, the film's atom first); contacts within 1.17 times their covalent radii and 0.7 Å of both atoms' shortest: Ir–Sn 27.7 per nm² at 2.83 Å", "structure": {"cell_A": [[3.797, 0.0, 0.0], [0.0, 3.797, 0.0], [0.0, 0.0, 50.4]], "symbols": "Sn O O Sn Sn O O Sn Sn O O Sn Sn O O Sn Sn O O Sn Ir Ir Ir Ir Ir Ir Ir Ir Ir Ir Ir Ir Ir Ir", "substrate_atoms": 20, "positions_from_the_learned_potential_A": [[3.79, 1.9, 7.55], [3.79, 0.0, 8.71], [1.89, 1.9, 8.71], [1.89, 0.0, 9.86], [0.0, 1.9, 12.46], [0.0, 0.0, 13.61], [1.9, 1.9, 13.61], [1.9, 0.0, 14.76], [0.0, 1.9, 17.23], [0.0, 0.0, 18.38], [1.9, 1.9, 18.38], [1.9, 0.0, 19.53], [0.0, 1.9, 22.0], [0.0, 0.0, 23.15], [1.9, 1.9, 23.15], [1.9, 0.0, 24.3], [0.01, 1.9, 26.97], [0.0, 3.8, 28.1], [1.9, 1.9, 28.1], [1.9, 0.0, 29.28], [0.0, 3.79, 42.85], [3.8, 1.9, 41.01], [3.79, 3.8, 39.07], [3.79, 1.9, 37.13], [3.8, 3.79, 35.19], [3.79, 1.89, 33.25], [3.8, 3.8, 31.38], [1.9, 1.9, 42.85], [1.9, 3.79, 41.01], [1.9, 1.9, 39.07], [1.9, 3.8, 37.13], [1.9, 1.9, 35.19], [1.9, 3.79, 33.25], [1.9, 1.9, 31.38]], "relaxed_positions_A": [[3.79, 1.9, 7.55], [3.79, 0.0, 8.71], [1.89, 1.9, 8.71], [1.89, 0.0, 9.86], [0.0, 1.9, 12.46], [0.0, 0.0, 13.61], [1.9, 1.9, 13.61], [1.9, 0.0, 14.76], [0.0, 1.9, 17.23], [0.0, 0.0, 18.38], [1.9, 1.9, 18.38], [1.9, 0.0, 19.53], [0.0, 1.9, 22.0], [0.0, 0.0, 23.15], [1.9, 1.9, 23.15], [1.9, 0.0, 24.3], [0.0, 1.9, 26.89], [0.0, 3.8, 28.03], [1.9, 1.9, 28.03], [1.9, -0.0, 29.23], [0.0, 3.79, 42.79], [3.8, 1.89, 40.95], [3.8, 3.79, 39.01], [3.8, 1.9, 37.06], [3.8, 3.8, 35.14], [3.8, 1.9, 33.19], [3.8, 3.8, 31.33], [1.9, 1.89, 42.79], [1.9, 3.79, 40.95], [1.9, 1.9, 39.01], [1.9, 3.8, 37.06], [1.9, 1.9, 35.14], [1.9, 3.8, 33.18], [1.9, 1.9, 31.33]], "largest_force_eV_per_A": 0.033}, "notes_on_the_results": {"warnings": ["r²SCAN all but closes SnO's gap, so its edges are less sure.", "The Fermi level has reached r²SCAN's own valence band, whose carriers hold it back, so the barriers are less sure. The edges are read just behind the relaxed atoms."]}, "run_times": ["structure search with the learned potential PET-MAD and D3 (34 atoms): 83 s on 16 vCPUs (AMD EPYC).", "r²SCAN+rVV10 potentials and edges of a bulk crystal in our DFT code (4 atoms): 7 s on 16 vCPUs (Intel Xeon).", "HSE06 band edges of a bulk crystal in our DFT code (4 atoms): 8 s on 16 vCPUs (AMD EPYC).", "r²SCAN+rVV10 relaxation of a slab in our DFT code, 3 runs (14 to 34 atoms): 20 to 80 s each on 16 vCPUs (AMD EPYC, Intel Xeon).", "r²SCAN+rVV10 single point of a slab in our DFT code, 3 runs (14 to 34 atoms): 9 to 47 s each on 16 vCPUs (AMD EPYC)."]}